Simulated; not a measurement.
{"property": "ideal strength in uniaxial strain", "host": "SiC", "host_structure": "zinc-blende", "load": "uniaxial strain normal to (1 0 0)", "series": ["Ideal strengths of zinc-blende SiC", "The ideal strength of zinc-blende crystals in uniaxial strain normal to (1 0 0)"], "definition": "The crystal is stretched along z, the normal to (1 0 0), with that plane's lattice held, as in a film on a rigid substrate. Its atoms relax, and its planes may slide. The x axis is along [0 1 0]. The ideal strength is the first peak of the true stress against the engineering strain, along a path that keeps the cell's periodicity and the symmetry that the load leaves. It is an upper bound for a crystal with no defects, and real ones usually fail far below it.", "method": "r²SCAN, PBEsol and RPBE each relaxed the crystal and followed its own path, in VASP 6.6.1 (a patched build), in a cell of 2 atoms with 13,824 k-points and Gaussian smearing of 0.1 eV. All values are from plane waves to 600 eV and the PAW datasets Si and C_GW_new. Stresses were corrected for the basis's Pulay stress. An optimiser of ours relaxed whatever the load's symmetry leaves free, until what was left should change the stress by about 1% or 0.02 GPa, though a point, even the peak, can be some 6% high where the crystal is about to give way. A fall of under 2% or 0.03 GPa isn't counted as a peak. The peak is the highest calculated point, so its strain can be off by half a step, and its stress can be about 2% low. HSE06 is a single point at r²SCAN's peak, on 343 k-points. Its stress is the slope of its energy along that path, with r²SCAN's change to the finer mesh added, so it only estimates its own peak. The runs had no spin, and at the highest stress a start from parallel moments found no lower state. r²SCAN's path was tested near its highest stress, and further back if it was unstable there. The test took the phonons by finite displacements (Phonopy), at the 16 wavevectors of a supercell of 32 atoms with 108 k-points, and long waves in every direction from the elastic constants under that stress. It misses instabilities at other wavevectors, and any that has healed by that strain. Wavevectors are in the conventional cell's reciprocal vectors. Gaps are those on the k-mesh. There is no spin–orbit coupling, zero-point motion or temperature.", "known_errors": "Values of this sort haven't been checked against measurements. In a sample of cases, a finer k-mesh with less smearing moved most peaks by under 1%, but several metals' by up to 7%. Where a curve pauses, the mesh can also decide whether that pause counts as the first peak, and so change the value severalfold. Single points in a second code, our DFT code, on the same structures gave most peak stresses within 2%, and all over 1 GPa within 6%. Where PBEsol's peak was estimated in the same way as HSE06's, as a test, it missed that functional's own by 1% at the median, but by over 10% in a few cases.", "peak_stress_GPa": {"r2SCAN": 95.6, "PBEsol": 88.2, "RPBE": 83.3, "HSE06": 103.6}, "agreement": "The methods span 20.3 GPa, or 22% of their mean size.", "strain_at_the_peak_percent": {"r2SCAN": 36.0, "PBEsol": 36.0, "RPBE": 33.0}, "how_the_path_ends": {"r2SCAN, PBEsol and RPBE": "The stress passes through a smooth peak."}, "earlier_instability": "In r²SCAN the path becomes unstable at about 32.1% strain and 93.5 GPa, which is 98% of its highest stress, by a soft phonon at q = (0, 1, 0). Beyond that the crystal would leave this path. It may fail there, or turn into a less symmetric form that carries more, which wasn't followed.", "peak_stress_over_modulus_under_this_load_r2SCAN": 0.231, "unstrained_crystal": {"space_group": "F-43m (216)", "conventional_cell_to_which_the_indices_refer": {"r2SCAN": {"a_ang": 4.355}, "PBEsol": {"a_ang": 4.359}, "RPBE": {"a_ang": 4.399}}, "modulus_under_this_load_from_the_elastic_constants_r2SCAN_GPa": 415, "the_same_from_a_parabola_through_the_path's_first_three_points_r2SCAN_GPa": 415, "structure_r2SCAN": {"cell_ang": [[2.177, 2.177, 0.0], [0.0, 2.177, 2.177], [2.177, 0.0, 2.177]], "atoms_ang": ["Si 0.000 0.000 0.000", "C 1.089 1.089 1.089"]}}, "path_r2SCAN": {"columns": ["strain_percent", "stress_GPa", "energy_meV_per_atom", "volume_change_percent", "the_Si–C_bond_that_stretches_most_ang", "gap_eV"], "rows": ["0.0 | 0.0 | 0.0 | 0.0 | 1.886 | 1.72", "1.2 | 4.94 | 1.9 | 1.2 | 1.893 | 1.66", "3.0 | 12.2 | 11.8 | 3.0 | 1.905 | 1.58", "6.0 | 23.9 | 46.7 | 6.0 | 1.924 | 1.44", "9.0 | 35.0 | 103.6 | 9.0 | 1.944 | 1.31", "12.0 | 45.4 | 181.4 | 12.0 | 1.964 | 1.17", "15.0 | 55.1 | 278.6 | 15.0 | 1.984 | 1.03", "18.0 | 64.0 | 393.8 | 18.0 | 2.005 | 0.9", "21.0 | 72.1 | 525.4 | 21.0 | 2.026 | 0.75", "24.0 | 79.3 | 671.8 | 24.0 | 2.048 | 0.6", "27.0 | 85.5 | 831.2 | 27.0 | 2.069 | 0.44", "30.0 | 90.8 | 1001.8 | 30.0 | 2.091 | 0.29", "33.0 | 94.7 | 1181.4 | 33.0 | 2.114 | 0.0", "36.0 | 95.6 | 1365.8 | 36.0 | 2.136 | 0.0", "39.0 | 94.0 | 1549.6 | 39.0 | 2.159 | 0.0", "42.0 | 90.3 | 1728.0 | 42.0 | 2.182 | 0.0"]}, "tests_of_stability_r2SCAN": {"columns": ["strain_percent", "lowest_phonon", "stiffness_of_the_softest_long_wave_GPa"], "rows": ["21.0 | 7.43 THz at q = (0, 0.5, -0.5) | 53.0", "30.0 | 5.34 THz at q = (0, 1, 0) | 24.9", "33.0 | 3.51i THz at q = (0, 1, 0) | -4.7"]}, "path_PBEsol_strain_percent_and_stress_GPa": "0.0 0.03; 1.2 4.67; 3.0 11.5; 6.0 22.5; 9.0 33.0; 12.0 42.8; 15.0 51.9; 18.0 60.3; 21.0 67.9; 24.0 74.7; 27.0 80.6; 30.0 85.4; 33.0 88.1; 36.0 88.2; 39.0 86.2", "path_RPBE_strain_percent_and_stress_GPa": "0.0 0.0; 1.2 4.48; 3.0 11.1; 6.0 21.6; 9.0 31.6; 12.0 41.0; 15.0 49.7; 18.0 57.7; 21.0 64.8; 24.0 71.1; 27.0 76.5; 30.0 80.9; 33.0 83.3; 36.0 83.2; 39.0 81.0", "at_the_highest_stress_r2SCAN": {"space_group": "I-4m2 (119)", "stresses_xx_yy_zz_yz_xz_xy_GPa_tension_positive": [3.24, 3.24, 95.6, 0.0, 0.0, 0.0], "bonds_in_the_cell_with_their_lengths_unstrained_and_here_ang": ["4 Si–C: 1.89 to 2.14"], "structure": {"cell_ang": [[2.177, 2.177, 0.0], [0.0, 2.177, 2.961], [2.177, 0.0, 2.961]], "atoms_ang": ["Si 0.000 0.000 0.000", "C 1.089 1.089 1.481"]}}, "gaps_there_on_HSE06's_mesh_eV": {"HSE06": 0.14, "r2SCAN": 0.0}, "run_times": ["r²SCAN relaxation of the crystal, in VASP (2 atoms): 84 s on 16 vCPUs (Intel Xeon).", "r²SCAN relaxations along the path, in VASP (2 atoms): 546 s on 16 vCPUs (AMD EPYC).", "r²SCAN single point at the peak, and a trial of moments, in VASP (2 atoms): 172 s on 16 vCPUs (AMD EPYC).", "HSE06 single point at the peak, in VASP (2 atoms): 202 s on 32 vCPUs (AMD EPYC).", "r²SCAN single point at the peak, in VASP (2 atoms): 11 s on 16 vCPUs (AMD EPYC).", "r²SCAN phonons and stiffness of the unstrained crystal, in VASP (32 atoms): 985 s on 32 vCPUs (AMD EPYC).", "r²SCAN phonons and stiffness of the strained crystal, in VASP, 3 runs (32 atoms): 796 to 1,108 s each on 32 vCPUs (AMD EPYC, Intel Xeon).", "PBEsol relaxation of the crystal, in VASP (2 atoms): 13 s on 16 vCPUs (AMD EPYC).", "PBEsol relaxations along the path, in VASP (2 atoms): 220 s on 16 vCPUs (AMD EPYC).", "RPBE relaxation of the crystal, in VASP (2 atoms): 18 s on 16 vCPUs (AMD EPYC).", "RPBE relaxations along the path, in VASP (2 atoms): 161 s on 16 vCPUs (AMD EPYC)."]}